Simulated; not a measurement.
{"formula": "GaPSe4", "space_group": "P2_1/c", "property": "dielectric response", "method": {"name": "r²SCAN perturbation theory for the field, and r²SCAN+rVV10 finite displacements for the vibrations, at 0 K", "program": "dft", "known_error": "In our tests against measurements, in r²SCAN, electronic permittivities of main-group and closed-shell compounds were typically 4% too high (65 crystals), and static ones under 20 were 4% off (85, mostly measured at room temperature)."}, "notes": ["The indices and the reflectance, at normal incidence, hold well below the gap and above the vibrations, and the polarisability is by Clausius and Mossotti's relation. A single permittivity is a mean over directions, and the single index and the reflectance follow from the mean electronic permittivity. The principal indices are listed lowest first, and the birefringence is their spread.", "Tensors have x along a and y in the plane of a and b, and a Born tensor is that of the atom at its site's listed position, with a row for each direction of the field. An element's sites are numbered in the structure's order.", "The listed frequencies are harmonic, at Γ and transverse, with each degenerate set given once. Stability away from Γ wasn't calculated.", "The remaining notes are on the crystal's structure and ground state.", "The gap in r²SCAN+rVV10 is typically 20 to 30% too narrow, by our tests."], "values": {"static_permittivity": 7.71, "electronic_permittivity": 6.13, "ionic_permittivity": 1.59, "refractive_index": 2.48, "principal_refractive_indices": [2.366, 2.445, 2.608], "birefringence": 0.241, "reflectance_below_the_gap": 0.18, "electronic_polarisability_Å3_per_formula_unit": 23.9, "static_permittivity_tensor": [[8.13, 0, -1.4], [0, 7.49, 0], [-1.4, 0, 7.53]], "electronic_permittivity_tensor": [[6.35, 0, -0.58], [0, 5.98, 0], [-0.58, 0, 6.05]], "born_charges_e": [{"site": "Ga", "mean": 2.23, "tensor": [[2.26, -0.12, -0.57], [1.2, 2.43, -0.08], [-0.44, 0.89, 1.99]]}, {"site": "P", "mean": 2.14, "tensor": [[2.23, 0.62, -0.68], [0.38, 2.4, 0.61], [-0.77, 0.64, 1.79]]}, {"site": "Se1", "mean": -0.94, "tensor": [[-1.04, 0.02, 0.16], [0.31, -1.38, -0.06], [0.29, -0.11, -0.38]]}, {"site": "Se2", "mean": -1.16, "tensor": [[-1.41, -0.37, 0.61], [-0.15, -1.12, 0.51], [0.46, 0.8, -0.95]]}, {"site": "Se3", "mean": -1.0, "tensor": [[-0.86, -0.34, 0.1], [-0.42, -1.1, -0.15], [-0.09, -0.18, -1.03]]}, {"site": "Se4", "mean": -1.28, "tensor": [[-1.17, -0.18, 0.39], [-0.34, -1.23, 0.51], [0.54, 0.47, -1.42]]}], "infrared_active_frequencies_cm-1": [50, 50, 59, 67, 69, 74, 75, 86, 99, 104, 112, 119, 121, 132, 152, 153, 165, 189, 193, 220, 221, 225, 230, 240, 249, 274, 280, 405, 408, 429, 436, 446, 467], "permittivity_that_each_adds": [0.0, 0.15, 0.0, 0.02, 0.02, 0.05, 0.05, 0.18, 0.03, 0.0, 0.01, 0.02, 0.0, 0.01, 0.01, 0.0, 0.01, 0.0, 0.01, 0.13, 0.03, 0.03, 0.02, 0.24, 0.07, 0.16, 0.04, 0.05, 0.12, 0.0, 0.02, 0.06, 0.07], "other_optical_frequencies_cm-1": [43, 46, 52, 53, 56, 57, 61, 69, 75, 75, 75, 86, 92, 106, 120, 122, 130, 132, 153, 163, 192, 204, 218, 222, 223, 227, 239, 257, 262, 263, 397, 409, 424, 427, 458, 459], "highest_polar_longitudinal_frequency_cm-1": 475}, "structure": {"cell": {"a": 8.128, "b": 8.202, "c": 12.417, "beta": 129.97}, "sites": [["Ga", "4e", 0.1252, 0.0335, 0.3793], ["P", "4e", 0.1438, 0.2438, 0.644], ["Se", "4e", 0.2126, 0.7317, 0.9899], ["Se", "4e", 0.2516, 0.2232, 0.0197], ["Se", "4e", 0.2572, 0.0184, 0.7731], ["Se", "4e", 0.2896, 0.0307, 0.2727]], "relaxed_in": "r²SCAN+rVV10", "starting_structure": "a guess, made by putting other elements into another crystal's structure, and relaxing or resizing it with learned potentials"}, "ground_state": {"method": "r²SCAN+rVV10", "program": "dft", "energy_above_hull_meV_per_atom": 0, "magnetic_order": "none"}, "notes_on_the_results": {"notes": ["Light that passes straight through the layers has indices of 2.445 and 2.595, which differ by 0.150.", "For a field straight across the layers the static permittivity is 6.50. Of the 1.59 that the ions add to the mean permittivity, 0.24 comes from the vibration at 240 cm⁻¹ (kinetic energy 55% Ga and 43% Se), 0.18 from that at 86 cm⁻¹ (75% Se and 24% Ga) and 0.16 from that at 274 cm⁻¹ (54% Ga and 45% Se). The lowest vibration that adds 0.1 or more is at 50 cm⁻¹ (88% Se), and adds 0.15. The polar vibrations' mean frequency, weighted by what each adds and taken over inverse squares, is 111 cm⁻¹.", "The lowest optical vibration's kinetic energy is 90% Se, and the highest one's 85% P and 14% Se.", "The structure's symmetry forbids piezoelectricity."]}, "run_times": {"this_property": ["r²SCAN+rVV10 finite-difference Γ-point phonons with their ground state (24 atoms, 36 k-points): 16 min on 16 vCPUs (Intel Xeon).", "r²SCAN DFPT permittivity and Born charges with their ground state (24 atoms, 36 k-points, further k-points of its own for the field's response): 60 s on 16 vCPUs (AMD EPYC).", "Together these used 4.6 vCPU-hours."]}}